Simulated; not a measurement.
{"material": "R-3m SrSn₂As₂(0001) on P4₂/mnm MgF₂(100)", "family": "metals on semiconductors and insulators", "design": {"substrate": "MgF2", "film": "SrSn2As2", "fit": 1}, "method": "One abrupt interface between two stoichiometric slabs in vacuum, at 0 K, with the film strained to the substrate. Indices are on the axes of each space group's standard setting. Each crystal was relaxed beforehand in r²SCAN+rVV10 in VASP. The learned potential PET-MAD ranked its faces and endings, and with D3 chose the arrangement, and but for magnetic metals and some other magnets set the film's thinning and inner displacements and each slab's far face, which DFT holds as they are. r²SCAN+rVV10 in our DFT code (PAW, 480 eV, dipole correction) relaxed up to 6 Å on each side of the interface, and the same atoms of each slab alone, for up to three pairs of endings. The values are those of the pair with the highest work of separation less the cost of its two cuts, which is the potential's less what the bare slabs gain in DFT. Band edges are those of the unstrained bulk crystals in HSE06, plus any spin–orbit shift from r²SCAN in VASP, lined up by the atoms' potentials in each slab's middle, and followed to the interface along any field there.", "check_against_measurements": {"summary": "The barriers were compared with published measurements on 249 pairs, whatever face was measured and with a pair's two barriers related by its measured gap, and were 0.45 eV off for electrons and 0.53 for holes (root mean square), with the largest misses on wide gaps. Their differences between two substrates under one metal beat predicting none, though for electrons only narrowly without the gaps of over 5 eV, but those between two metals on one substrate didn't: they were 0.44 eV off against 0.38, though 70% of those measured at 0.2 eV or more had the right sign. The works were compared with those of 62 pairs, mostly from liquid drops on ceramics or glass and then raised by 28% (the median by which the solid metals' calculated surface energies exceed their liquids' measured surface tensions), and were 0.76 J/m² too high on average, most of all on nitrides, SiC and diamond, and their differences were worse than predicting none (1.04 against 0.54 J/m²). The dipole is unchecked. Where two metals' barriers were calculated to differ by 0.65 eV or more, the measured difference was typically a third of that, so a ranking of metals is the calculation's, and may not hold in real contacts. The 25 electron barriers that were calculated at 0.6 eV or less, with 1.5 eV or more for holes, were 0.5 eV too low on average. About a fifth of the library was added after this comparison: most of its magnets, ordered alloys and semimetals, every crystal of over 24 atoms, and those with Pr, Nd or a noble gas. Eleven electron barriers with those metals, seven of them Cr's, were then 0.77 eV off, or 0.43 without Cr on BN, which was 2.2 eV too low. Three more were stopped unfinished.", "properties": {"electron barrier": {"bar": "missed, with an error in a change of substrate of 0.63 eV, against a bar of 0.40 and 1.31 for predicting no change", "least_change_taken_as_resolved": "0.65 eV"}, "hole barrier": {"bar": "missed, with an error in a change of substrate of 0.80 eV, against a bar of 0.40 and 1.71 for predicting no change", "least_change_taken_as_resolved": "0.8 eV"}}, "failed": {"a barrier's change between two metals on one substrate": "an error of 0.44 eV, against a bar of 0.40 and 0.38 for predicting no change", "work of separation": "an error in a change of 1.04 J/m², against a bar of 0.45 and 0.54 for predicting no change"}}, "known_limit": "Against measurements of liquid metals on crystals with a gap, this method's works of separation did worse than predicting no change. They are those of ideal, clean faces, and can be many times the measured ones, above all on diamond, SiC and nitrides.", "warnings": ["Nothing tests how far the two crystals would react in time, or whether this interface could be grown. Other faces, endings or oxygen contents can give very different values."], "caution": "Some of these results are doubtful; see the notes after them.", "substrate": {"formula": "MgF2", "space_group": "P4_2/mnm", "lattice_lengths_A": [4.586, 4.586, 3.027], "face": "(100)", "cells_in_the_ending": 1, "outer_planes_before_relaxing": "F, Mg at 0.9 Å, F at 1.8 Å, F at 2.3 Å", "on_the_relaxed_bare_face": "each element's outermost atom lies at a depth of 0.0 Å for F and 1.0 Å for Mg", "hse06_gap_eV": 9.63, "r2scan_rvv10_gap_without_spin_orbit_coupling_eV": 8.14, "spin_orbit_coupling_included": false, "bare_ionisation_energy_eV": 11.62, "bare_electron_affinity_eV": 1.99}, "film": {"formula": "SrSn2As2", "space_group": "R-3m", "lattice_lengths_A": [4.23, 4.23, 26.685], "face": "(0001)", "cells_in_the_ending": 1, "outer_planes_before_relaxing": "Sn, As at 1.4 Å", "on_the_relaxed_bare_face": "each element's outermost atom lies at a depth of 0.0 Å for Sn, 1.4 Å for As and 3.3 Å for Sr", "note": "The lattice lengths are the unstrained crystal's, and the bare levels the strained film's.", "bare_work_function_eV": 3.86}, "fit": "7 cells of SrSn₂As₂(0001) on 8 of MgF₂(100), with [10-10] along [01-2], in 111.1 Å² and 262 atoms; the film is strained by +3.9% and −1.4% in the plane and −1.0% along its normal", "values": {"electron_barrier_eV": 2.0, "hole_barrier_eV": 7.63, "work_of_separation_J_per_m2": 0.18, "shortest_distance_across_A": 3.03, "interface_dipole_eV": -0.13}, "standard_errors": {"electron_barrier_eV": 0.14, "hole_barrier_eV": 0.14, "interface_dipole_eV": 0.14}, "definitions": {"electron_barrier_eV": "The substrate's conduction edge less the Fermi level.", "hole_barrier_eV": "The Fermi level less the substrate's valence edge.", "work_of_separation_J_per_m2": "The energy to part the interface into two relaxed slabs, with the film still strained.", "shortest_distance_across_A": "The shortest distance between an atom of the substrate and one of the film.", "interface_dipole_eV": "How far joining raises the film's levels against the substrate's, from where a common vacuum level puts them.", "standard_errors": "Rough allowances for tied endings, a field in a slab, charge in r²SCAN's bands or a semimetal's gap on the k-mesh. They aren't statistical, and leave out the method's own error."}, "search": ["the learned potential PET-MAD, with D3's dispersion, relaxed 32 placings, and has a work of separation of 0.26 J/m² for this one", "MgF₂ ends, before relaxing and in one cell of its face, in F, Mg at 0.9 Å, F at 1.8 Å, F at 2.3 Å", "SrSn₂As₂ ends, before relaxing and in one cell of its face, in Sn, As at 1.4 Å"], "other_endings": [], "bonding": "shortest distance across 3.03 Å (Sn–F, the film's atom first); contacts within 1.17 times their covalent radii and 0.7 Å of both atoms' shortest: none", "structure": {"cell_A": [[6.053, 4.586, 0.0], [-6.053, 13.759, 0.0], [0.0, 0.0, 50.4]], "symbols": "F Mg F F Mg F F Mg F F Mg F F Mg F F Mg F F Mg F F Mg F F Mg F F Mg F F Mg F F Mg F F Mg F F Mg F F Mg F F Mg F F Mg F F Mg F F Mg F F Mg F F Mg F F Mg F F Mg F F Mg F F Mg F F Mg F F Mg F F Mg F F Mg F F Mg F F Mg F F Mg F F Mg F F Mg F F Mg F F Mg F F Mg F F Mg F F Mg F F Mg F F Mg F F Mg F F Mg F F Mg F F Mg F F Mg F F Mg F F Mg F F Mg F F Mg F F Mg F F Mg F F Mg F F Mg F F Mg F F Mg F F Mg F F Mg F F Mg F F Mg F F Mg F F Mg F F Mg F F Mg F Sn As Sr As Sn Sn As Sr As Sn Sn As Sr As Sn Sn As Sr As Sn Sn As Sr As Sn Sn As Sr As Sn Sn As Sr As Sn Sn As Sr As Sn Sn As Sr As Sn Sn As Sr As Sn Sn As Sr As Sn Sn As Sr As Sn Sn As Sr As Sn Sn As Sr As Sn", "substrate_atoms": 192, "positions_from_the_learned_potential_A": [[-3.03, 10.81, 7.01], [-1.51, 11.41, 7.99], [-3.03, 12.48, 8.83], [-1.51, 10.13, 9.45], [-3.03, 9.18, 10.33], [-1.51, 12.83, 11.21], [-3.03, 10.55, 11.73], [-1.51, 11.47, 12.63], [-3.03, 12.37, 13.54], [-1.51, 10.08, 14.02], [-3.03, 9.17, 14.93], [-1.51, 12.85, 15.83], [-3.03, 10.56, 16.32], [-1.51, 11.47, 17.22], [-3.03, 12.37, 18.13], [-1.51, 10.08, 18.61], [-3.03, 9.17, 19.51], [-1.51, 12.85, 20.43], [-3.03, 10.53, 20.95], [-1.51, 11.46, 21.81], [-3.03, 12.4, 22.72], [-1.51, 10.17, 23.3], [-3.03, 9.14, 24.16], [-1.49, 13.01, 25.11], [-3.03, 15.4, 7.01], [-1.51, 16.0, 7.99], [3.03, 3.31, 8.83], [-1.51, 14.71, 9.45], [-3.03, 13.76, 10.33], [4.54, 3.66, 11.21], [-3.03, 15.13, 11.73], [-1.51, 16.05, 12.63], [3.03, 3.2, 13.54], [-1.51, 14.66, 14.02], [-3.03, 13.76, 14.93], [4.54, 3.68, 15.83], [-3.03, 15.15, 16.32], [-1.51, 16.05, 17.22], [3.03, 3.2, 18.13], [-1.51, 14.66, 18.61], [-3.03, 13.76, 19.51], [4.54, 3.68, 20.44], [-3.02, 15.11, 20.96], [-1.51, 16.05, 21.82], [3.03, 3.23, 22.71], [-1.51, 14.77, 23.35], [-3.02, 13.69, 24.15], [4.52, 3.93, 25.14], [-0.0, 1.64, 7.01], [1.51, 2.24, 7.99], [-0.0, 3.31, 8.83], [-4.54, 14.71, 9.45], [-0.0, 0.0, 10.33], [1.51, 3.66, 11.21], [0.0, 1.37, 11.73], [1.51, 2.29, 12.63], [-0.0, 3.2, 13.54], [-4.54, 14.66, 14.02], [0.0, 0.0, 14.93], [1.51, 3.68, 15.83], [-0.0, 1.39, 16.32], [1.51, 2.29, 17.22], [-0.0, 3.2, 18.13], [-4.54, 14.66, 18.61], [0.0, 0.0, 19.51], [1.51, 3.67, 20.44], [-0.0, 1.36, 20.96], [1.51, 2.28, 21.81], [-0.0, 3.23, 22.72], [-4.53, 14.76, 23.32], [0.01, 18.29, 24.15], [1.52, 3.93, 25.1], [-0.0, 6.22, 7.01], [1.51, 6.82, 7.99], [-0.0, 7.89, 8.83], [1.51, 5.54, 9.45], [-0.0, 4.59, 10.33], [1.51, 8.25, 11.21], [0.0, 5.96, 11.73], [1.51, 6.88, 12.63], [-0.0, 7.78, 13.54], [1.51, 5.49, 14.02], [0.0, 4.59, 14.93], [1.51, 8.27, 15.83], [-0.0, 5.97, 16.32], [1.51, 6.88, 17.22], [-0.0, 7.78, 18.13], [1.51, 5.49, 18.61], [0.0, 4.59, 19.51], [1.52, 8.27, 20.44], [0.0, 5.96, 20.95], [1.51, 6.9, 21.82], [-0.0, 7.81, 22.76], [1.51, 5.61, 23.31], [-0.0, 4.55, 24.12], [1.52, 8.57, 25.2], [-0.0, 10.81, 7.01], [1.51, 11.41, 7.99], [-0.0, 12.48, 8.83], [1.51, 10.13, 9.45], [-0.0, 9.18, 10.33], [1.51, 12.83, 11.21], [0.0, 10.55, 11.73], [1.51, 11.47, 12.63], [0.0, 12.37, 13.54], [1.51, 10.08, 14.02], [0.0, 9.17, 14.93], [1.51, 12.85, 15.83], [-0.0, 10.56, 16.32], [1.51, 11.47, 17.22], [0.0, 12.37, 18.13], [1.51, 10.08, 18.61], [0.0, 9.17, 19.51], [1.52, 12.85, 20.43], [0.01, 10.53, 20.95], [1.52, 11.46, 21.81], [0.01, 12.4, 22.7], [1.52, 10.18, 23.32], [-0.0, 9.15, 24.17], [1.5, 13.07, 25.15], [-0.0, 15.4, 7.01], [-4.54, 11.41, 7.99], [-0.0, 17.07, 8.83], [1.51, 14.71, 9.45], [-0.0, 13.76, 10.33], [-4.54, 12.83, 11.21], [0.0, 15.13, 11.73], [-4.54, 11.47, 12.63], [-0.0, 16.96, 13.54], [1.51, 14.66, 14.02], [-0.0, 13.76, 14.93], [-4.54, 12.85, 15.83], [0.0, 15.15, 16.32], [-4.54, 11.47, 17.22], [-0.0, 16.96, 18.13], [1.51, 14.66, 18.61], [-0.0, 13.76, 19.51], [-4.54, 12.85, 20.44], [0.0, 15.11, 20.97], [-4.54, 11.46, 21.82], [0.0, 16.98, 22.74], [1.52, 14.78, 23.34], [0.01, 13.68, 24.12], [-4.53, 13.15, 25.2], [3.03, 6.22, 7.01], [4.54, 6.82, 7.99], [3.03, 7.89, 8.83], [4.54, 5.54, 9.45], [3.03, 4.59, 10.33], [-1.51, 3.66, 11.21], [3.03, 5.96, 11.73], [4.54, 6.88, 12.63], [3.03, 7.78, 13.54], [4.54, 5.49, 14.02], [3.03, 4.59, 14.93], [-1.51, 3.68, 15.83], [3.03, 5.97, 16.32], [4.54, 6.88, 17.22], [3.03, 7.78, 18.13], [4.54, 5.49, 18.61], [3.03, 4.59, 19.51], [-1.51, 3.68, 20.44], [3.02, 5.95, 20.96], [4.54, 6.88, 21.81], [3.03, 7.81, 22.74], [4.56, 5.6, 23.32], [3.03, 4.54, 24.1], [-1.5, 4.01, 25.19], [3.03, 10.81, 7.01], [-1.51, 6.82, 7.99], [-3.03, 7.89, 8.83], [-1.51, 5.54, 9.45], [3.03, 9.18, 10.33], [-1.51, 8.25, 11.21], [3.03, 10.55, 11.73], [-1.51, 6.88, 12.63], [-3.03, 7.78, 13.54], [-1.51, 5.49, 14.02], [3.03, 9.17, 14.93], [-1.51, 8.27, 15.83], [3.03, 10.56, 16.32], [-1.51, 6.88, 17.22], [-3.03, 7.78, 18.13], [-1.51, 5.49, 18.61], [3.03, 9.17, 19.51], [-1.51, 8.27, 20.44], [3.03, 10.54, 20.95], [-1.51, 6.89, 21.82], [-3.02, 7.81, 22.75], [-1.52, 5.6, 23.31], [3.03, 9.13, 24.15], [-1.52, 8.63, 25.24], [1.32, 3.3, 43.39], [-0.7, 1.79, 42.03], [-0.98, 4.21, 40.12], [1.34, 3.36, 38.17], [1.04, 5.76, 36.82], [-0.95, 4.25, 34.61], [1.35, 3.38, 33.27], [-0.67, 1.89, 31.33], [-0.95, 4.29, 29.41], [1.37, 3.39, 28.08], [3.05, 7.23, 43.39], [1.03, 5.72, 42.03], [0.75, 8.14, 40.12], [3.07, 7.29, 38.17], [2.77, 9.69, 36.82], [0.78, 8.19, 34.61], [3.08, 7.31, 33.27], [1.06, 5.82, 31.3], [0.79, 8.25, 29.34], [3.12, 7.34, 28.0], [0.45, 10.51, 43.39], [-1.56, 9.0, 42.03], [-1.84, 11.42, 40.12], [0.48, 10.57, 38.17], [0.18, 12.96, 36.82], [-1.82, 11.46, 34.61], [0.48, 10.59, 33.27], [-1.53, 9.09, 31.28], [-1.79, 11.54, 29.37], [0.48, 10.66, 27.95], [-1.28, 6.58, 43.39], [2.76, 9.65, 42.03], [2.48, 12.07, 40.12], [-1.25, 6.64, 38.17], [-1.55, 9.03, 36.82], [2.51, 12.12, 34.61], [-1.25, 6.65, 33.27], [2.79, 9.75, 31.28], [2.53, 12.18, 29.31], [-1.2, 6.69, 27.97], [-2.14, 13.78, 43.39], [-4.16, 12.27, 42.03], [-4.44, 14.69, 40.12], [-2.12, 13.84, 38.17], [-2.42, 16.24, 36.82], [-4.41, 14.74, 34.61], [-2.11, 13.86, 33.27], [-4.11, 12.35, 31.33], [-4.39, 14.78, 29.52], [-2.13, 13.97, 28.06], [-3.87, 9.85, 43.39], [0.17, 12.93, 42.03], [-0.11, 15.35, 40.12], [-3.85, 9.91, 38.17], [-4.15, 12.31, 36.82], [-0.09, 15.39, 34.61], [-3.84, 9.93, 33.27], [0.21, 13.01, 31.29], [-0.05, 15.45, 29.4], [-3.81, 10.04, 27.98], [-0.41, 17.71, 43.39], [-2.43, 16.2, 42.03], [3.35, 4.87, 40.12], [-0.39, 17.77, 38.17], [-0.69, 1.82, 36.82], [3.37, 4.91, 34.61], [-0.38, 17.79, 33.27], [-2.38, 16.3, 31.34], [3.39, 4.95, 29.43], [-0.33, 17.89, 28.07]], "relaxed_positions_A": [[-3.03, 10.81, 7.01], [-1.51, 11.41, 7.99], [-3.03, 12.48, 8.83], [-1.51, 10.13, 9.45], [-3.03, 9.18, 10.33], [-1.51, 12.83, 11.21], [-3.03, 10.55, 11.73], [-1.51, 11.47, 12.63], [-3.03, 12.37, 13.54], [-1.51, 10.08, 14.02], [-3.03, 9.17, 14.93], [-1.51, 12.85, 15.83], [-3.03, 10.56, 16.32], [-1.51, 11.47, 17.22], [-3.03, 12.37, 18.13], [-1.51, 10.08, 18.61], [-3.03, 9.17, 19.51], [-1.52, 12.83, 20.4], [-3.03, 10.53, 20.95], [-1.51, 11.47, 21.82], [-3.03, 12.43, 22.68], [-1.52, 10.19, 23.31], [-3.03, 9.14, 24.18], [-1.49, 12.9, 25.01], [-3.03, 15.4, 7.01], [-1.51, 16.0, 7.99], [3.03, 3.31, 8.83], [-1.51, 14.71, 9.45], [-3.03, 13.76, 10.33], [4.54, 3.66, 11.21], [-3.03, 15.13, 11.73], [-1.51, 16.05, 12.63], [3.03, 3.2, 13.54], [-1.51, 14.66, 14.02], [-3.03, 13.76, 14.93], [4.54, 3.68, 15.83], [-3.03, 15.15, 16.32], [-1.51, 16.05, 17.22], [3.03, 3.2, 18.13], [-1.51, 14.66, 18.61], [-3.03, 13.76, 19.51], [4.54, 3.66, 20.41], [-3.03, 15.11, 20.96], [-1.51, 16.05, 21.84], [3.03, 3.26, 22.66], [-1.51, 14.78, 23.36], [-3.02, 13.68, 24.17], [4.51, 3.82, 25.06], [-0.0, 1.64, 7.01], [1.51, 2.24, 7.99], [-0.0, 3.31, 8.83], [-4.54, 14.71, 9.45], [-0.0, 0.0, 10.33], [1.51, 3.66, 11.21], [0.0, 1.37, 11.73], [1.51, 2.29, 12.63], [0.0, 3.2, 13.54], [-4.54, 14.66, 14.02], [0.0, 0.0, 14.93], [1.51, 3.68, 15.83], [0.0, 1.39, 16.32], [1.51, 2.29, 17.22], [0.0, 3.2, 18.13], [-4.54, 14.66, 18.61], [0.0, 0.0, 19.51], [1.51, 3.66, 20.41], [-0.0, 1.36, 20.95], [1.51, 2.29, 21.84], [-0.0, 3.27, 22.68], [-4.54, 14.77, 23.34], [0.0, 18.27, 24.17], [1.51, 3.86, 25.03], [-0.0, 6.22, 7.01], [1.51, 6.82, 7.99], [-0.0, 7.89, 8.83], [1.51, 5.54, 9.45], [-0.0, 4.59, 10.33], [1.51, 8.25, 11.21], [0.0, 5.96, 11.73], [1.51, 6.88, 12.63], [0.0, 7.78, 13.54], [1.51, 5.49, 14.02], [0.0, 4.59, 14.93], [1.51, 8.27, 15.83], [0.0, 5.97, 16.32], [1.51, 6.88, 17.22], [0.0, 7.78, 18.13], [1.51, 5.49, 18.61], [0.0, 4.59, 19.51], [1.51, 8.26, 20.41], [0.0, 5.96, 20.95], [1.51, 6.91, 21.84], [-0.0, 7.86, 22.72], [1.51, 5.64, 23.32], [-0.01, 4.56, 24.13], [1.52, 8.48, 25.12], [-0.0, 10.81, 7.01], [1.51, 11.41, 7.99], [-0.0, 12.48, 8.83], [1.51, 10.13, 9.45], [-0.0, 9.18, 10.33], [1.51, 12.83, 11.21], [0.0, 10.55, 11.73], [1.51, 11.47, 12.63], [0.0, 12.37, 13.54], [1.51, 10.08, 14.02], [0.0, 9.17, 14.93], [1.51, 12.85, 15.83], [0.0, 10.56, 16.32], [1.51, 11.47, 17.22], [0.0, 12.37, 18.13], [1.51, 10.08, 18.61], [0.0, 9.17, 19.51], [1.52, 12.83, 20.4], [0.01, 10.53, 20.94], [1.52, 11.47, 21.83], [0.01, 12.44, 22.65], [1.52, 10.2, 23.33], [-0.0, 9.16, 24.19], [1.5, 12.98, 25.07], [-0.0, 15.4, 7.01], [-4.54, 11.41, 7.99], [-0.0, 17.07, 8.83], [1.51, 14.71, 9.45], [-0.0, 13.76, 10.33], [-4.54, 12.83, 11.21], [0.0, 15.13, 11.73], [-4.54, 11.47, 12.63], [0.0, 16.96, 13.54], [1.51, 14.66, 14.02], [0.0, 13.76, 14.93], [-4.54, 12.85, 15.83], [0.0, 15.15, 16.32], [-4.54, 11.47, 17.22], [0.0, 16.96, 18.13], [1.51, 14.66, 18.61], [0.0, 13.76, 19.51], [-4.54, 12.83, 20.41], [-0.0, 15.11, 20.96], [-4.54, 11.47, 21.83], [0.0, 17.01, 22.69], [1.51, 14.79, 23.35], [0.0, 13.67, 24.13], [-4.53, 13.03, 25.12], [3.03, 6.22, 7.01], [4.54, 6.82, 7.99], [3.03, 7.89, 8.83], [4.54, 5.54, 9.45], [3.03, 4.59, 10.33], [-1.51, 3.66, 11.21], [3.03, 5.96, 11.73], [4.54, 6.88, 12.63], [3.03, 7.78, 13.54], [4.54, 5.49, 14.02], [3.03, 4.59, 14.93], [-1.51, 3.68, 15.83], [3.03, 5.97, 16.32], [4.54, 6.88, 17.22], [3.03, 7.78, 18.13], [4.54, 5.49, 18.61], [3.03, 4.59, 19.51], [-1.51, 3.66, 20.41], [3.02, 5.95, 20.95], [4.54, 6.89, 21.83], [3.03, 7.85, 22.7], [4.55, 5.62, 23.34], [3.03, 4.54, 24.11], [-1.5, 3.93, 25.12], [3.03, 10.81, 7.01], [-1.51, 6.82, 7.99], [-3.03, 7.89, 8.83], [-1.51, 5.54, 9.45], [3.03, 9.18, 10.33], [-1.51, 8.25, 11.21], [3.03, 10.55, 11.73], [-1.51, 6.88, 12.63], [-3.03, 7.78, 13.54], [-1.51, 5.49, 14.02], [3.03, 9.17, 14.93], [-1.51, 8.27, 15.83], [3.03, 10.56, 16.32], [-1.51, 6.88, 17.22], [-3.03, 7.78, 18.13], [-1.51, 5.49, 18.61], [3.03, 9.17, 19.51], [-1.51, 8.25, 20.41], [3.04, 10.54, 20.95], [-1.51, 6.91, 21.84], [-3.02, 7.86, 22.71], [-1.52, 5.62, 23.32], [3.03, 9.13, 24.16], [-1.52, 8.57, 25.18], [1.31, 3.3, 43.36], [-0.7, 1.79, 41.99], [-0.98, 4.21, 40.08], [1.34, 3.36, 38.13], [1.04, 5.76, 36.78], [-0.96, 4.26, 34.57], [1.34, 3.38, 33.23], [-0.67, 1.89, 31.31], [-0.96, 4.29, 29.36], [1.37, 3.41, 28.03], [3.04, 7.23, 43.36], [1.03, 5.72, 41.99], [0.75, 8.14, 40.08], [3.07, 7.29, 38.13], [2.77, 9.69, 36.78], [0.77, 8.19, 34.57], [3.07, 7.31, 33.23], [1.06, 5.82, 31.27], [0.78, 8.24, 29.27], [3.11, 7.33, 27.94], [0.45, 10.51, 43.36], [-1.57, 9.0, 41.99], [-1.85, 11.42, 40.08], [0.47, 10.57, 38.13], [0.17, 12.96, 36.78], [-1.82, 11.46, 34.57], [0.48, 10.59, 33.23], [-1.53, 9.09, 31.24], [-1.79, 11.55, 29.27], [0.49, 10.65, 27.86], [-1.28, 6.58, 43.36], [2.76, 9.65, 41.99], [2.48, 12.08, 40.08], [-1.26, 6.64, 38.13], [-1.56, 9.03, 36.78], [2.5, 12.12, 34.57], [-1.25, 6.66, 33.23], [2.78, 9.75, 31.25], [2.53, 12.18, 29.22], [-1.21, 6.66, 27.89], [-2.15, 13.78, 43.36], [-4.16, 12.27, 41.99], [-4.44, 14.7, 40.08], [-2.12, 13.84, 38.13], [-2.42, 16.24, 36.78], [-4.41, 14.74, 34.57], [-2.12, 13.86, 33.23], [-4.11, 12.35, 31.29], [-4.38, 14.79, 29.45], [-2.14, 13.99, 27.96], [-3.87, 9.85, 43.36], [0.16, 12.93, 41.99], [-0.12, 15.35, 40.08], [-3.85, 9.91, 38.13], [-4.15, 12.31, 36.78], [-0.09, 15.39, 34.57], [-3.85, 9.93, 33.23], [0.21, 13.02, 31.25], [-0.05, 15.47, 29.3], [-3.81, 10.04, 27.88], [-0.42, 17.72, 43.36], [-2.43, 16.2, 41.99], [3.34, 4.87, 40.08], [-0.39, 17.78, 38.13], [-0.69, 1.83, 36.78], [3.37, 4.91, 34.57], [-0.39, 17.79, 33.23], [-2.37, 16.3, 31.3], [3.39, 4.96, 29.4], [-0.35, 17.92, 28.0]], "largest_force_eV_per_A": 0.037}, "notes_on_the_results": {"warnings": ["SrSn₂As₂ has few states at its Fermi level, which its faces, strain or doping can therefore move, and it's calculated without spin–orbit coupling. On this k-mesh its slab shows a gap of 0.28 eV, within which that level is unsure, and the standard errors allow half of it."]}, "run_times": ["structure search with the learned potential PET-MAD and D3 (262 atoms): 383 s on 16 vCPUs (AMD EPYC).", "r²SCAN+rVV10 potentials and edges of a bulk crystal in our DFT code (6 atoms): 3 s on 16 vCPUs (AMD EPYC).", "HSE06 band edges of a bulk crystal in our DFT code (6 atoms): 5 s on 16 vCPUs (Intel Xeon).", "r²SCAN+rVV10 relaxation of a slab in our DFT code, 3 runs (70 to 262 atoms): 114 to 1,082 s each on 16 vCPUs (AMD EPYC).", "r²SCAN+rVV10 single point of a slab in our DFT code (262 atoms): 484 s on 60 vCPUs (AMD EPYC).", "r²SCAN+rVV10 single point of a slab in our DFT code, 2 runs (70 to 192 atoms): 125 to 174 s each on 16 vCPUs (AMD EPYC)."]}